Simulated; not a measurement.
{"formula": "AgMgCr4Se8", "space_group": "F-43m", "property": "Bader charges", "method": {"name": "r²SCAN, with Bader's analysis of the density", "program": "our DFT code", "known_error": "In our tests on over 100 crystals, our DFT code's and VASP's mean charges of an element differed by 0.01 e in the median, and by about 0.3 e at most, in perchlorates, where our DFT code's match a calculation with all the electrons."}, "notes": ["Sites are numbered by element in the order of the structure's list, and are given only where an element's atoms differ by 0.05 e or more.", "A Bader charge is not an oxidation state: in a salt it's usually smaller, and in an alloy it also counts how the atoms share the space.", "Our own script averages the atoms' charges, and gives any maximum of the density on a bond between two like atoms of a non-metal or metalloid to those atoms.", "Electrons between the atoms, as in an electride, count as an atom's unless the density has a maximum there.", "The remaining notes are on the crystal's structure and ground state.", "Without a U, r²SCAN can turn an insulating sulfide or selenide with moments into a metal, as r²SCAN did GaV₄S₈ in our tests, though most such metals had no gap in HSE06 either.", "r²SCAN can give a metal moments that are too large, or that the real one lacks, and can choose the wrong order."], "values": {"mean_charges_e": {"Ag": 0.35, "Mg": 1.64, "Cr": 1.27, "Se": -0.88}, "charges_of_unlike_sites_e": {"Se1": -1.02, "Se2": -0.74}, "mean_basin_volumes_Å3": {"Ag": 22.7, "Mg": 6.9, "Cr": 10.9, "Se": 29.2}}, "structure": {"cell": {"a": 10.701}, "sites": [["Ag", "4a", 0, 0, 0], ["Mg", "4c", 0.25, 0.25, 0.25], ["Cr", "16e", 0.6256, 0.6256, 0.6256], ["Se", "16e", 0.3874, 0.3874, 0.3874], ["Se", "16e", 0.8615, 0.8615, 0.8615]], "relaxed_in": "r²SCAN", "starting_structure": "a guess, made by putting other elements into another crystal's structure, and relaxing or resizing it with learned potentials"}, "ground_state": {"method": "r²SCAN", "program": "our DFT code", "energy_above_hull_meV_per_atom": 7, "magnetic_order": "ferromagnetic"}, "notes_on_the_results": {"notes": ["The remaining notes are on the crystal's structure and ground state.", "The ground state's Fermi level lies about 0.3 eV below a gap of about 0.9 eV, with 1 hole between them for every 14 atoms."]}, "run_times": {"this_property": ["Our DFT code, r²SCAN single point with Bader charges (14 atoms, 8×8×8 k-mesh, spin-polarised): 40 s on 16 vCPUs (AMD EPYC)."]}}